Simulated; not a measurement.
{"material": "P6₃/mmc MoSe₂(0001) on R-3m RbLaO₂(0001)", "family": "junctions of semiconductors and insulators", "design": {"substrate": "RbLaO2", "film": "MoSe2", "fit": 1}, "method": "One abrupt interface between two stoichiometric slabs in vacuum, at 0 K, with the film strained to the substrate. Indices are on the axes of each space group's standard setting. Each crystal was relaxed beforehand in r²SCAN+rVV10 in VASP. The learned potential PET-MAD ranked its faces and endings, and with D3 chose the arrangement, and but for magnetic metals and some other magnets set the film's thinning and inner displacements and each slab's far face, which DFT holds as they are. r²SCAN+rVV10 in our DFT code (PAW, 480 eV, dipole correction) relaxed up to 6 Å on each side of the interface, and the same atoms of each slab alone, for up to three pairs of endings. The values are those of the pair with the highest work of separation less the cost of its two cuts, which is the potential's less what the bare slabs gain in DFT. Band edges are those of the unstrained bulk crystals in HSE06, plus any spin–orbit shift from r²SCAN in VASP, lined up by the atoms' potentials in each slab's middle, and followed to the interface along any field there.", "check_against_measurements": {"summary": "The valence offsets were compared with published measurements on 103 pairs, whatever face was measured, and the conduction offsets on 40, many of them derived from measured gaps. They were 0.91 and 0.93 eV off (root mean square). Half of the valence offsets were within 0.38 eV, but 19 missed by over 1 eV, and the worst by 3.9 eV. Sorted afterwards, those with a face that is said to be made neutral by a partly filled plane, or with a warning of a field, did no better than predicting no change, and those with a gap of over 6 eV were about 1.2 eV off. The work and the dipole are unchecked. About a fifth of the library was added after this comparison: most of its magnets, ordered alloys and semimetals, every crystal of over 24 atoms, and those with Pr, Nd or a noble gas.", "properties": {"valence offset": {"bar": "missed, with a mean error in a change of 0.92 eV, against a bar of 0.35 and 1.76 for predicting no change", "least_change_taken_as_resolved": "0.95 eV"}, "conduction offset": {"bar": "missed, with a mean error in a change of 0.70 eV, against a bar of 0.35 and 1.42 for predicting no change", "least_change_taken_as_resolved": "0.95 eV"}}}, "known_limit": "Our DFT code often warns that a k-mesh, which is shifted off Γ, lacks the crystal's symmetry. For 107 bulk crystals with that warning, the HSE06 gaps were within 0.1 eV of VASP's. Its effect on the slabs is untested.", "warnings": ["Nothing tests how far the two crystals would react in time, or whether this interface could be grown. Other faces, endings or oxygen contents can give very different values."], "caution": "Some of these results are doubtful; see the notes after them.", "substrate": {"formula": "RbLaO2", "space_group": "R-3m", "lattice_lengths_A": [3.722, 3.722, 19.47], "face": "(0001)", "cells_in_the_ending": 2, "outer_planes_before_relaxing": "Rb, O₂ at 2.1 Å", "on_the_relaxed_bare_face": "each element's outermost atom lies at a depth of 0.0 Å for Rb, 1.7 Å for O and 2.8 Å for La", "hse06_gap_eV": 4.75, "r2scan_rvv10_gap_without_spin_orbit_coupling_eV": 3.78, "spin_orbit_coupling_included": true, "bare_ionisation_energy_eV": 2.48, "bare_electron_affinity_eV": -2.27}, "film": {"formula": "MoSe2", "space_group": "P6_3/mmc", "lattice_lengths_A": [3.31, 3.31, 13.126], "face": "(0001)", "cells_in_the_ending": 1, "outer_planes_before_relaxing": "Se, Mo at 1.7 Å", "on_the_relaxed_bare_face": "each element's outermost atom lies at a depth of 0.0 Å for Se and 1.7 Å for Mo", "note": "The lattice lengths are the unstrained crystal's, and the bare levels the strained film's.", "hse06_gap_eV": 1.4, "r2scan_rvv10_gap_without_spin_orbit_coupling_eV": 1.0, "spin_orbit_coupling_included": true, "bare_ionisation_energy_eV": 5.28, "bare_electron_affinity_eV": 3.88}, "fit": "8 cells of MoSe₂(0001) on 6 of RbLaO₂(0001), with [11-20] along [1-100], in 72.0 Å² and 168 atoms; the film is strained by −2.6% and −2.6% in the plane and +1.8% along its normal", "values": {"valence_offset_eV": -0.28, "conduction_offset_eV": -3.62, "work_of_separation_J_per_m2": 0.27, "shortest_distance_across_A": 3.42, "interface_dipole_eV": 2.52, "alignment": "staggered (type II), with the lower conduction edge in MoSe₂ and the higher valence edge in RbLaO₂"}, "standard_errors": {}, "definitions": {"valence_offset_eV": "The film's valence edge less the substrate's.", "conduction_offset_eV": "The film's conduction edge less the substrate's.", "work_of_separation_J_per_m2": "The energy to part the interface into two relaxed slabs, with the film still strained.", "shortest_distance_across_A": "The shortest distance between an atom of the substrate and one of the film.", "interface_dipole_eV": "How far joining raises the film's levels against the substrate's, from where a common vacuum level puts them."}, "search": ["the learned potential PET-MAD, with D3's dispersion, relaxed 32 placings, and has a work of separation of 0.61 J/m² for this one", "RbLaO₂(0001) is made neutral by a partly filled outer plane, and ends, before relaxing and in 2 cells of its face, in Rb, O₂ at 2.1 Å", "MoSe₂ ends, before relaxing and in one cell of its face, in Se, Mo at 1.7 Å"], "other_endings": [], "bonding": "shortest distance across 3.42 Å (Se–Rb, the film's atom first); contacts within 1.17 times their covalent radii and 0.7 Å of both atoms' shortest: Se–Rb 8.3 per nm² at 3.42–3.94 Å", "structure": {"cell_A": [[-5.584, -3.224, 0.0], [5.584, -9.671, 0.0], [0.0, 0.0, 60.48]], "symbols": "Rb O O La La O O Rb Rb O O La La O O Rb Rb O O La La O O Rb Rb O O La La O O Rb Rb O O La La O O Rb Rb O O La La O O Rb Rb O O La La O O Rb Rb O O La La O O Rb Rb O O La La O O Rb Se Mo Se Se Mo Se Se Mo Se Se Mo Se Se Mo Se Se Mo Se Se Mo Se Se Mo Se Se Mo Se Se Mo Se Se Mo Se Se Mo Se Se Mo Se Se Mo Se Se Mo Se Se Mo Se Se Mo Se Se Mo Se Se Mo Se Se Mo Se Se Mo Se Se Mo Se Se Mo Se Se Mo Se Se Mo Se Se Mo Se Se Mo Se Se Mo Se Se Mo Se Se Mo Se Se Mo Se Se Mo Se", "substrate_atoms": 72, "positions_from_the_learned_potential_A": [[-0.2, -6.56, 7.49], [-1.81, -7.49, 9.45], [-0.12, -4.36, 9.26], [1.86, -5.37, 10.39], [-1.88, -5.38, 10.62], [0.04, -6.42, 11.76], [1.79, -3.26, 11.68], [0.0, -4.3, 13.73], [-1.86, -7.52, 13.73], [-1.86, -5.37, 15.79], [1.86, -5.37, 15.79], [-3.72, -6.45, 16.98], [-0.0, -6.45, 16.98], [-0.0, -4.3, 18.17], [-1.86, -7.52, 18.17], [1.86, -5.37, 20.22], [-1.86, -5.37, 20.22], [-0.03, -6.46, 22.12], [-3.67, -6.41, 22.21], [-1.86, -7.52, 23.54], [0.01, -4.29, 23.33], [1.83, -5.4, 24.42], [-1.77, -5.33, 24.6], [0.27, -6.33, 26.48], [-2.06, -3.34, 7.49], [-3.67, -4.27, 9.45], [3.61, -10.81, 9.26], [-0.0, -2.15, 10.39], [1.84, -11.83, 10.62], [-1.82, -3.2, 11.76], [-0.07, -0.04, 11.68], [-1.86, -1.07, 13.73], [-3.72, -4.3, 13.73], [-3.72, -2.15, 15.79], [0.0, -2.15, 15.79], [-5.58, -3.22, 16.98], [-1.86, -3.22, 16.98], [-1.86, -1.07, 18.17], [-3.72, -4.3, 18.17], [0.0, -2.15, 20.22], [-3.72, -2.15, 20.22], [-1.9, -3.25, 22.14], [-5.53, -3.2, 22.21], [-3.74, -4.31, 23.52], [-1.85, -1.07, 23.33], [-0.06, -2.19, 24.45], [1.95, -11.77, 24.6], [-1.86, -3.24, 26.49], [1.67, -9.78, 7.49], [0.05, -10.71, 9.45], [1.74, -7.59, 9.26], [3.72, -8.59, 10.39], [-0.02, -8.6, 10.62], [1.9, -9.65, 11.76], [3.66, -6.49, 11.68], [1.86, -7.52, 13.73], [-0.0, -10.75, 13.73], [0.0, -8.6, 15.79], [3.72, -8.6, 15.79], [-1.86, -9.67, 16.98], [1.86, -9.67, 16.98], [1.86, -7.52, 18.17], [-0.0, -10.75, 18.17], [3.72, -8.6, 20.22], [-0.0, -8.6, 20.22], [1.84, -9.69, 22.12], [-1.8, -9.64, 22.2], [-0.0, -10.75, 23.54], [1.88, -7.52, 23.29], [3.67, -8.62, 24.42], [0.12, -8.53, 24.59], [2.07, -9.49, 26.47], [-1.87, -4.28, 52.99], [-0.95, -2.67, 51.3], [-1.88, -4.28, 49.63], [-0.95, -2.67, 46.33], [-1.88, -4.28, 44.65], [-0.95, -2.67, 42.96], [-1.88, -4.28, 39.66], [-0.95, -2.67, 37.97], [-1.88, -4.28, 36.28], [-0.95, -2.67, 33.0], [-1.9, -4.28, 31.33], [-0.94, -2.66, 29.68], [3.71, -10.73, 52.99], [4.64, -9.12, 51.3], [3.71, -10.73, 49.63], [4.64, -9.12, 46.33], [3.71, -10.73, 44.65], [4.64, -9.12, 42.96], [3.71, -10.73, 39.66], [4.64, -9.12, 37.97], [3.71, -10.73, 36.28], [4.62, -9.11, 33.0], [3.71, -10.72, 31.33], [4.63, -9.13, 29.63], [0.92, -2.67, 52.99], [-3.74, -4.28, 51.3], [0.92, -2.67, 49.63], [-3.74, -4.28, 46.33], [0.92, -2.67, 44.65], [-3.74, -4.28, 42.96], [0.91, -2.67, 39.66], [-3.74, -4.28, 37.97], [0.91, -2.67, 36.28], [-3.75, -4.28, 33.01], [0.93, -2.68, 31.33], [-3.75, -4.29, 29.64], [0.92, -12.34, 52.99], [1.85, -10.73, 51.3], [0.92, -12.34, 49.63], [1.85, -10.73, 46.33], [0.92, -12.34, 44.65], [1.84, -10.73, 42.96], [0.91, -12.34, 39.66], [1.84, -10.73, 37.97], [0.91, -12.34, 36.28], [1.83, -10.73, 32.99], [0.9, -12.36, 31.32], [1.84, -10.76, 29.67], [0.92, -9.12, 52.99], [1.85, -7.51, 51.3], [0.92, -9.12, 49.63], [1.85, -7.51, 46.33], [0.92, -9.12, 44.65], [1.84, -7.5, 42.96], [0.91, -9.12, 39.66], [1.84, -7.51, 37.97], [0.91, -9.12, 36.28], [1.84, -7.51, 32.98], [0.9, -9.12, 31.3], [1.84, -7.51, 29.63], [0.92, -5.89, 52.99], [1.85, -4.28, 51.3], [0.92, -5.89, 49.63], [1.85, -4.28, 46.33], [0.92, -5.89, 44.65], [1.84, -4.28, 42.96], [0.91, -5.89, 39.66], [1.84, -4.28, 37.97], [0.91, -5.89, 36.28], [1.84, -4.29, 33.0], [0.91, -5.89, 31.31], [1.83, -4.28, 29.62], [3.71, -7.5, 52.99], [-0.95, -9.12, 51.3], [3.71, -7.51, 49.63], [-0.95, -9.12, 46.33], [3.71, -7.51, 44.65], [-0.95, -9.12, 42.96], [3.71, -7.51, 39.66], [-0.95, -9.12, 37.97], [3.71, -7.51, 36.28], [-0.96, -9.12, 32.99], [3.71, -7.51, 31.3], [-0.95, -9.12, 29.61], [-1.87, -7.5, 52.99], [-0.95, -5.89, 51.3], [-1.88, -7.51, 49.63], [-0.95, -5.89, 46.33], [-1.88, -7.51, 44.65], [-0.95, -5.89, 42.96], [-1.88, -7.51, 39.66], [-0.95, -5.89, 37.97], [-1.88, -7.51, 36.28], [-0.95, -5.9, 32.98], [-1.9, -7.52, 31.31], [-0.97, -5.89, 29.66]], "relaxed_positions_A": [[-0.2, -6.56, 7.49], [-1.81, -7.49, 9.45], [-0.12, -4.36, 9.26], [1.86, -5.37, 10.39], [-1.88, -5.38, 10.62], [0.04, -6.42, 11.76], [1.79, -3.26, 11.68], [0.0, -4.3, 13.73], [-1.86, -7.52, 13.73], [-1.86, -5.37, 15.79], [1.86, -5.37, 15.79], [-3.72, -6.45, 16.98], [0.0, -6.45, 16.98], [0.0, -4.3, 18.17], [-1.86, -7.52, 18.17], [1.86, -5.37, 20.22], [-1.86, -5.37, 20.22], [-0.05, -6.47, 22.19], [-3.66, -6.4, 22.29], [-1.87, -7.53, 23.58], [0.01, -4.29, 23.34], [1.8, -5.42, 24.48], [-1.74, -5.32, 24.68], [0.24, -6.34, 26.44], [-2.06, -3.34, 7.49], [-3.67, -4.27, 9.45], [3.61, -10.81, 9.26], [-0.0, -2.15, 10.39], [1.84, -11.83, 10.62], [-1.82, -3.2, 11.76], [-0.07, -0.04, 11.68], [-1.86, -1.07, 13.73], [-3.72, -4.3, 13.73], [-3.72, -2.15, 15.79], [0.0, -2.15, 15.79], [-5.58, -3.22, 16.98], [-1.86, -3.22, 16.98], [-1.86, -1.07, 18.17], [-3.72, -4.3, 18.17], [0.0, -2.15, 20.22], [-3.72, -2.15, 20.22], [-1.92, -3.26, 22.2], [-5.52, -3.19, 22.29], [-3.74, -4.31, 23.57], [-1.85, -1.07, 23.34], [-0.08, -2.2, 24.5], [1.97, -11.75, 24.68], [-1.8, -3.19, 26.43], [1.67, -9.78, 7.49], [0.05, -10.71, 9.45], [1.74, -7.59, 9.26], [3.72, -8.59, 10.39], [-0.02, -8.6, 10.62], [1.9, -9.65, 11.76], [3.66, -6.49, 11.68], [1.86, -7.52, 13.73], [0.0, -10.75, 13.73], [0.0, -8.6, 15.79], [3.72, -8.6, 15.79], [-1.86, -9.67, 16.98], [1.86, -9.67, 16.98], [1.86, -7.52, 18.17], [0.0, -10.75, 18.17], [3.72, -8.6, 20.22], [0.0, -8.6, 20.22], [1.82, -9.7, 22.19], [-1.79, -9.63, 22.28], [-0.01, -10.75, 23.58], [1.87, -7.52, 23.31], [3.65, -8.63, 24.48], [0.13, -8.52, 24.67], [2.06, -9.52, 26.44], [-1.88, -4.29, 53.02], [-0.95, -2.67, 51.33], [-1.88, -4.29, 49.65], [-0.95, -2.67, 46.36], [-1.88, -4.29, 44.67], [-0.95, -2.67, 42.99], [-1.88, -4.29, 39.69], [-0.95, -2.68, 38.0], [-1.88, -4.29, 36.31], [-0.95, -2.67, 33.06], [-1.89, -4.28, 31.37], [-0.94, -2.67, 29.71], [3.7, -10.73, 53.02], [4.63, -9.12, 51.33], [3.7, -10.73, 49.65], [4.63, -9.12, 46.36], [3.7, -10.73, 44.67], [4.63, -9.12, 42.99], [3.7, -10.73, 39.69], [4.63, -9.12, 38.0], [3.7, -10.73, 36.31], [4.63, -9.12, 33.06], [3.7, -10.73, 31.37], [4.63, -9.13, 29.67], [0.91, -2.67, 53.02], [-3.74, -4.29, 51.33], [0.91, -2.67, 49.65], [-3.74, -4.29, 46.36], [0.91, -2.67, 44.67], [-3.74, -4.29, 42.99], [0.91, -2.67, 39.69], [-3.74, -4.29, 38.0], [0.91, -2.68, 36.31], [-3.75, -4.29, 33.07], [0.92, -2.68, 31.37], [-3.75, -4.29, 29.68], [0.91, -12.34, 53.02], [1.84, -10.73, 51.33], [0.91, -12.35, 49.65], [1.84, -10.73, 46.36], [0.91, -12.35, 44.67], [1.84, -10.73, 42.99], [0.91, -12.35, 39.69], [1.84, -10.73, 38.0], [0.91, -12.35, 36.31], [1.83, -10.73, 33.05], [0.9, -12.36, 31.37], [1.84, -10.75, 29.69], [0.91, -9.12, 53.02], [1.84, -7.51, 51.33], [0.91, -9.12, 49.65], [1.84, -7.51, 46.36], [0.91, -9.12, 44.67], [1.84, -7.51, 42.99], [0.91, -9.12, 39.69], [1.84, -7.51, 38.0], [0.91, -9.12, 36.31], [1.84, -7.51, 33.04], [0.9, -9.12, 31.36], [1.84, -7.51, 29.67], [0.91, -5.9, 53.02], [1.84, -4.29, 51.33], [0.91, -5.9, 49.65], [1.84, -4.29, 46.36], [0.91, -5.9, 44.67], [1.84, -4.29, 42.99], [0.91, -5.9, 39.69], [1.84, -4.29, 38.0], [0.91, -5.9, 36.31], [1.84, -4.3, 33.06], [0.91, -5.9, 31.36], [1.83, -4.28, 29.67], [3.7, -7.51, 53.02], [-0.95, -9.12, 51.33], [3.7, -7.51, 49.65], [-0.95, -9.12, 46.36], [3.7, -7.51, 44.67], [-0.95, -9.12, 42.99], [3.7, -7.51, 39.69], [-0.95, -9.12, 38.0], [3.7, -7.51, 36.31], [-0.95, -9.12, 33.05], [3.7, -7.51, 31.35], [-0.95, -9.12, 29.66], [-1.88, -7.51, 53.02], [-0.95, -5.9, 51.33], [-1.88, -7.51, 49.65], [-0.95, -5.9, 46.36], [-1.88, -7.51, 44.67], [-0.95, -5.9, 42.99], [-1.88, -7.51, 39.69], [-0.95, -5.9, 38.0], [-1.88, -7.51, 36.31], [-0.95, -5.91, 33.05], [-1.89, -7.52, 31.36], [-0.97, -5.89, 29.69]], "largest_force_eV_per_A": 0.041}, "notes_on_the_results": {"warnings": ["Alone, the slab of RbLaO₂ has states deep in its gap, as a face that isn't fully reconstructed does. Its bare levels, the dipole and the work may therefore be far from a real surface's, and so may the line-up where the crystals hardly bond.", "The joined cell has next to no gap in r²SCAN, so the offsets depend on how the states there are filled."]}, "run_times": ["structure search with the learned potential PET-MAD and D3 (168 atoms): 132 s on 16 vCPUs (Intel Xeon).", "r²SCAN+rVV10 potentials and edges of a bulk crystal in our DFT code, 2 runs (4 to 6 atoms): 5 to 8 s each on 16 vCPUs (AMD EPYC).", "HSE06 band edges of a bulk crystal in our DFT code, 2 runs (4 to 6 atoms): 8 to 9 s each on 16 vCPUs (AMD EPYC).", "r²SCAN+rVV10 relaxation of a slab in our DFT code, 3 runs (72 to 168 atoms): 217 to 2,761 s each on 16 vCPUs (AMD EPYC).", "r²SCAN+rVV10 single point of a slab in our DFT code, 3 runs (72 to 168 atoms): 41 to 821 s each on 16 vCPUs (AMD EPYC)."]}